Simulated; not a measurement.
{"reaction": "Rh(CH2CHCH2)(CO) + GeH4 → RhH(CH2CHCH2)(GeH3)(CO)", "what": "Oxidative addition in the gas: the metal inserts into the Ge–H bond of GeH4.", "abbreviations": {"CH2CHCH2": "allyl"}, "about": "One reaction of two uncharged molecules in the gas. The first is a precursor for atomic layer or chemical vapour deposition, a fragment of one or the product of its earlier exchanges, and the other a co-reactant, etchant, by-product or radical that it may meet. Such reactions run where doses overlap, and are only analogues of those on a surface. The reaction was listed by rule, so the same pair may react faster in another way, and its molecules may never have been made. Each is taken as a monomer, though some, such as BH3 and many of Al's, dimerise. Formulas show which atoms are joined, and no multiple bonds.", "method": {"program": "PySCF 2.15.1, in Gaussian basis sets with density fitting. Elements beyond Kr have scalar-relativistic core potentials, and lighter ones no relativity.", "search": "The learned potential OrbMol-v2 searched each molecule's shapes, conformers and spins. It sought the path from random guesses with the bonds half made, and by drawing the free molecules together, and followed each saddle down on both sides. Isomers of one complex are taken to interconvert freely.", "structures": "The lowest few forms of each molecule and the lowest path's saddles were relaxed in ωB97X-D3(BJ), in def2-TZVP with def2-SVP on C and H. So were that path's intermediates, and the reactants' complex and the deepest one where the potential binds them by over 34 kJ/mol, in one whole spin. That functional also gave the harmonic vibrations (by finite differences), the dipoles, the Mayer bond orders and the Hirshfeld charges, whose free atoms are spherical, spin-restricted Hartree–Fock ones.", "energies": "Single points on those structures in def2-TZVPD, with no counterpoise correction. ωB97M-V is the main method, and each molecule has the spin that is lowest in it. Open shells are unrestricted, and so is a singlet saddle, pair's complex or molecule with a partly filled d shell, where ωB97X-D3(BJ) finds that lower. Those states were tested for stability only in that functional, from which the others start. The d⁰ molecules of Cr, Ru and Os were tested too, unless a doubt says otherwise, but are taken as open shells only where all four functionals prefer that by 8 kJ/mol or more, since exact exchange favours it. Other singlet molecules are restricted and untested. r²SCAN has no exact exchange, and usually puts barriers too low. Spin–orbit coupling is left out, but for the levels of free O, OH and halogen atoms, which are from separate first-order PBE0 runs in our DFT code.", "CCSD(T)": "On restricted Hartree–Fock orbitals with a frozen core, in def2-TZVPP, plus MP2's change on going to def2-QZVPP. It isn't extrapolated to a complete basis. Transition metals' outer s and p shells, and the d shells of Ga to Br and In to I, are correlated in these valence bases with no counterpoise correction, which overbinds their saddles and complexes (by up to 26 kJ/mol, or 39%, in a few tests in MP2).", "thermal_terms": "Ideal gases at 1 bar, of rigid rotors with unscaled harmonic vibrations, each in one conformer. The entropy of modes under about 100 cm⁻¹ is damped by Grimme's formula. All the methods share these terms.", "rates": "Transition-state theory from the free reactants over each saddle, with Eckart's tunnelling. That is in series with their meeting, as hard spheres 5 Å across, and with the products' parting, by detailed balance with such a meeting (or for a single product, with its falling apart at kT/h). They're forward rates, in the limit of high pressure, with any complex in a steady state. An error of 10 kJ/mol changes one eightfold at 300 °C. The shared entropies' error can be tenfold too, and isn't in the spread."}, "known_errors": ["Against measurements on small molecules, ωB97M-V missed three of our five marks. Its reaction enthalpies are off by 7 kJ/mol on average (8%) in 27 cases with no transition metal, which passed, and by 20 (24%) in 14 with one, which missed. Its 16 rates of abstraction are off threefold on average, which passed. Its 12 other rates are off twentyfold, and their changes between like cases by 106%, which missed. The worst are its only two of transition metals: Ti(NMe2)4 with NH3 is ten million times too slow, for no known reason, and Fe(CO)4 with H2, which changes spin, 20,000 times too fast. Its 20 activation energies are off by 7 kJ/mol (42%), which missed. In that order CCSD(T), which lacks that Ti case, is off by 6%, 16%, elevenfold, eightfold and 21%. Four more cases have no calculated rate. Nearly all the rates are of silanes and germanes, and none is of Mo, W, Ru, Rh or Ir, nor of an exchange between centres, a silylation, an addition to an oxo or a transfer of O.", "In 47 random cases with a rate, most of them small, a separate search from other random starts gave one over ten times higher in 1 (2%), by 300,000 times, and over ten times lower in 2.", "DFT refines only the potential's lowest saddle for a stage, unless that fails. "], "molecules": {"Rh(CH2CHCH2)(CO)": {"spin": "singlet", "charges_e": ["Rh +0.19"], "dipole_D": 1.87, "symmetry_number": 1}, "GeH4": {"spin": "singlet", "reacting_bonds": ["Ge–H 1.53 Å, order 0.96"], "charges_e": ["Ge +0.24"], "dipole_D": 0.0, "symmetry_number": 12}, "RhH(CH2CHCH2)(GeH3)(CO)": {"spin": "singlet", "reacting_bonds": ["Rh–Ge 2.40 Å, order 0.75", "Rh–H 1.60 Å, order 0.64"], "charges_e": ["Rh +0.18"], "dipole_D": 2.04, "symmetry_number": 1}}, "the_parted_bond_in_the_product": "Ge–H 1.92 Å, order 0.33", "reaction_enthalpy_at_298_K_kJ_mol": {"ωB97M-V": -122.0, "PW6B95-D3(BJ)": -115.6, "PBE0-D3(BJ)": -127.8, "r²SCAN-D4": -137.9, "CCSD(T)": -132.3, "range": "22.3 kJ/mol, 18% of their mean size", "signs": "agree"}, "of_which_zero_point_kJ_mol": 6.7, "reaction_entropy_at_298_K_J_mol_K": -145.3, "ωB97M-V_reaction_free_energy_at_1_bar_kJ_mol": {"100 °C": -67.3, "200 °C": -52.3, "300 °C": -37.4, "400 °C": -22.6}, "paths": [{"whole_spin": "singlet", "tries": 72, "path": "The lowest found. A lower one may exist.", "stages": [{"no_barrier": "On the potential the free reactants can fall together into the product with no barrier. ωB97X-D3(BJ) single points at 23 places on that approach, from +3 to -143 kJ/mol over those molecules in their lowest spins, show none over 4 kJ/mol, though one between two of them wouldn't show, and that functional and basis tend to bind more than ωB97M-V does."}]}], "rates": {"no_saddle": "The methods enter only by the reaction's free energy, so their agreement says nothing of the rate's error.", "°C": [100, 200, 300, 400], "log10_rate_constant_cm3_per_molecule_and_s": {"hard spheres": [-9.5, -9.5, -9.4, -9.4]}, "ωB97M-V_log10_chance_per_collision": [0.0, 0.0, 0.0, 0.0], "ωB97M-V_limited_at_300_°C_by": "the reactants' meeting, so this is only a ceiling, and the need to line up can make the real rate far lower"}, "doubts": ["A single product has to lose its energy in collisions, so at a reactor's low pressure the rate can be far lower, or the product may fall apart in another way."], "notes_on_the_results": {"doubts": ["In the product the parted bond is only 0.39 Å longer than it was, so some of it remains, as a bridge or as in a σ complex."]}, "run_times": ["search over shapes, conformers and spins, with the learned potential OrbMol-v2, 3 runs (5 to 16 atoms): 10 to 58 s each on 4 vCPUs (Intel Xeon).", "ωB97X-D3(BJ) relaxations and vibrations, and single points in four functionals, in PySCF, 2 runs (11 to 16 atoms): 436 to 1,147 s each on 8 vCPUs (AMD EPYC).", "ωB97X-D3(BJ) relaxations and vibrations, and single points in four functionals, in PySCF (5 atoms): 24 s on 4 vCPUs (AMD EPYC).", "search for a reaction's path, with the learned potential OrbMol-v2 (16 atoms): 517 s on 16 vCPUs (AMD EPYC).", "ωB97X-D3(BJ) single points along a path, in PySCF (16 atoms): 718 s on 8 vCPUs (AMD EPYC).", "CCSD(T) in a triple-zeta basis, and MP2 in that and a quadruple-zeta one, in PySCF (11 atoms): 1,303 s on 16 vCPUs (AMD EPYC).", "CCSD(T) in a triple-zeta basis, and MP2 in that and a quadruple-zeta one, in PySCF (5 atoms): 44 s on 4 vCPUs (AMD EPYC).", "CCSD(T) in a triple-zeta basis, and MP2 in that and a quadruple-zeta one, in PySCF (16 atoms): 5,466 s on 32 vCPUs (AMD EPYC)."]}